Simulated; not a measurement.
{"series": "Adsorption of HCl on H-ended Ge", "what_changes": "the face", "about": "These values are gathered from the members' own records, and the series may have further members that aren't given here. A pair of members is compared in the methods that have both. The methods disagree on it if two put it in opposite orders, each by more than any stated margin, and it's otherwise too close to tell if one is within that margin. Signs are counted likewise. A percentage is null where the mean size is within the margin. Agreement between methods doesn't show that they're right.", "quantities": [{"quantity": "adsorption energy, in eV", "methods_and_checks": ["Plane-wave PAW DFT, with one adsorbate in a periodic slab's cell. A learned potential proposed the poses, r²SCAN+rVV10 relaxed the best, and the other functionals took its lowest structure, which they relaxed again on metals and left as it was elsewhere, so another form may be lower in them. Each value is for the lowest structure found in which the adsorbate stays whole, counted from the clean slab and the free adsorbate, and is negative for binding. A member that reacted in every start, or in effect in its lowest structure, is missing. Reactions weren't searched for and no barrier was calculated, so a member with no remark on a lower product may be only metastable too. Members can also differ in their cell, as each one's coverage shows, and unlike surfaces in their slab's thickness and in how fully they're ended."], "members": [{"member": "Ge(100)-(2×1), with one H on each dimer atom", "note": "0.8 per nm²; no bond to the surface; its class is unchecked against measurements", "r²SCAN+rVV10": -0.2, "rev-vdW-DF2": -0.18, "RPBE-D3": -0.19, "HSE06-D3": -0.25, "ωB97M-V": -0.22}, {"member": "Ge(110), with one H on each top Ge atom", "note": "0.7 per nm²; no bond to the surface; its class is unchecked against measurements", "r²SCAN+rVV10": -0.15, "rev-vdW-DF2": -0.15, "RPBE-D3": -0.16, "HSE06-D3": -0.18, "ωB97M-V": -0.14}, {"member": "Ge(111), with one H on each top Ge atom", "note": "0.8 per nm²; no bond to the surface; its class is unchecked against measurements", "r²SCAN+rVV10": -0.13, "rev-vdW-DF2": -0.13, "RPBE-D3": -0.15, "HSE06-D3": -0.18, "ωB97M-V": -0.13}], "agreement": {"margin": 0.05, "all methods": {"on_each_member's_sign": {"agree": 3, "disagree": 0}, "on_each_pair's_order": {"agree": 0, "disagree": 0, "too_close_to_tell": 3}}, "rev-vdW-DF2 against r²SCAN+rVV10": {"on_each_member's_sign": {"agree": 3, "disagree": 0}, "on_each_pair's_order": {"agree": 0, "disagree": 0, "too_close_to_tell": 3}, "mean_difference": 0.00667, "mean_absolute_difference_as_percent_of_the_mean_size": 4.2, "mean_absolute_difference_in_changes_between_members_as_percent_of_their_mean_size": null}, "RPBE-D3 against r²SCAN+rVV10": {"on_each_member's_sign": {"agree": 3, "disagree": 0}, "on_each_pair's_order": {"agree": 0, "disagree": 0, "too_close_to_tell": 3}, "mean_difference": -0.00667, "mean_absolute_difference_as_percent_of_the_mean_size": 8.3, "mean_absolute_difference_in_changes_between_members_as_percent_of_their_mean_size": null}, "HSE06-D3 against r²SCAN+rVV10": {"on_each_member's_sign": {"agree": 3, "disagree": 0}, "on_each_pair's_order": {"agree": 1, "disagree": 0, "too_close_to_tell": 2}, "mean_difference": -0.0433, "mean_absolute_difference_as_percent_of_the_mean_size": 27.1, "mean_absolute_difference_in_changes_between_members_as_percent_of_their_mean_size": null}, "ωB97M-V against r²SCAN+rVV10": {"on_each_member's_sign": {"agree": 3, "disagree": 0}, "on_each_pair's_order": {"agree": 1, "disagree": 0, "too_close_to_tell": 2}, "mean_difference": -0.00333, "mean_absolute_difference_as_percent_of_the_mean_size": 6.2, "mean_absolute_difference_in_changes_between_members_as_percent_of_their_mean_size": null}}}]}